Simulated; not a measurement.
{"series": "Paramagnetic pairs with Al on a site of B in bulk hexagonal BN, at the charge -1", "what_changes": "its partner (a small v is a vacancy)", "about": "These values are gathered from the members' own records, and the series may have further members that aren't given here. A pair of members is compared in the methods that have both. The methods disagree on it if two put it in opposite orders, each by more than any stated margin, and it's otherwise too close to tell if one is within that margin. Signs are counted likewise. A percentage is null where the mean size is within the margin. Agreement between methods doesn't show that they're right.", "quantities": [{"quantity": "the principal hyperfine coupling of ¹¹B, for the shell and along the axis where it's largest in HSE06, in MHz", "methods_and_checks": ["These are calculated by DFT in VASP, in HSE06, a dielectric-dependent PBE0, r²SCAN and PBEsol, all at HSE06's static structure, with no spin–orbit coupling. Even in the hybrids, a small isotropic part can be off by tens of per cent or more for that reason, as each record's tests on radicals show. Each cell has one k-point. For the same spin density a coupling goes as 1/S. Against measured couplings, HSE06's median error in size was 7% for nuclei other than transition-metal guests' own, which passed our check, and 39% for those, which missed it: d³ and d⁵ ions were too small, and the d⁷ and d⁸ ions of Co, Ni and Cu too large."], "members": [{"member": "B_N, S = 1/2", "HSE06": 226.0, "DD-PBE0": 225.0, "r²SCAN": 254.0, "PBEsol": 214.0}, {"member": "N_B, S = 1/2", "note": "never the lowest charge; perhaps not the lowest state", "HSE06": 83.4, "DD-PBE0": 83.5, "r²SCAN": 102.0, "PBEsol": 74.5}], "agreement": {"margin": 1.0, "all methods": {"on_each_member's_sign": {"agree": 2, "disagree": 0}, "on_each_pair's_order": {"agree": 1, "disagree": 0}}, "DD-PBE0 against HSE06": {"on_each_member's_sign": {"agree": 2, "disagree": 0}, "on_each_pair's_order": {"agree": 1, "disagree": 0}, "mean_difference": -0.45, "mean_absolute_difference_as_percent_of_the_mean_size": 0.4, "mean_absolute_difference_in_changes_between_members_as_percent_of_their_mean_size": 0.8}, "r²SCAN against HSE06": {"on_each_member's_sign": {"agree": 2, "disagree": 0}, "on_each_pair's_order": {"agree": 1, "disagree": 0}, "mean_difference": 23.3, "mean_absolute_difference_as_percent_of_the_mean_size": 15.1, "mean_absolute_difference_in_changes_between_members_as_percent_of_their_mean_size": 6.6}, "PBEsol against HSE06": {"on_each_member's_sign": {"agree": 2, "disagree": 0}, "on_each_pair's_order": {"agree": 1, "disagree": 0}, "mean_difference": -10.5, "mean_absolute_difference_as_percent_of_the_mean_size": 6.8, "mean_absolute_difference_in_changes_between_members_as_percent_of_their_mean_size": 2.2}}}, {"quantity": "the principal hyperfine coupling of ¹⁴N, for the shell and along the axis where it's largest in HSE06, in MHz", "methods_and_checks": ["These are calculated by DFT in VASP, in HSE06, a dielectric-dependent PBE0, r²SCAN and PBEsol, all at HSE06's static structure, with no spin–orbit coupling. Even in the hybrids, a small isotropic part can be off by tens of per cent or more for that reason, as each record's tests on radicals show. Each cell has one k-point. For the same spin density a coupling goes as 1/S. Against measured couplings, HSE06's median error in size was 7% for nuclei other than transition-metal guests' own, which passed our check, and 39% for those, which missed it: d³ and d⁵ ions were too small, and the d⁷ and d⁸ ions of Co, Ni and Cu too large."], "members": [{"member": "B_N, S = 1/2", "HSE06": 14.1, "DD-PBE0": 14.2, "r²SCAN": 15.9, "PBEsol": 13.0}, {"member": "N_B, S = 1/2", "note": "never the lowest charge; perhaps not the lowest state", "HSE06": 33.5, "DD-PBE0": 33.6, "r²SCAN": 37.2, "PBEsol": 28.9}], "agreement": {"margin": 1.0, "all methods": {"on_each_member's_sign": {"agree": 2, "disagree": 0}, "on_each_pair's_order": {"agree": 1, "disagree": 0}}, "DD-PBE0 against HSE06": {"on_each_member's_sign": {"agree": 2, "disagree": 0}, "on_each_pair's_order": {"agree": 1, "disagree": 0}, "mean_difference": 0.1, "mean_absolute_difference_as_percent_of_the_mean_size": 0.4, "mean_absolute_difference_in_changes_between_members_as_percent_of_their_mean_size": 0.0}, "r²SCAN against HSE06": {"on_each_member's_sign": {"agree": 2, "disagree": 0}, "on_each_pair's_order": {"agree": 1, "disagree": 0}, "mean_difference": 2.75, "mean_absolute_difference_as_percent_of_the_mean_size": 11.6, "mean_absolute_difference_in_changes_between_members_as_percent_of_their_mean_size": 9.8}, "PBEsol against HSE06": {"on_each_member's_sign": {"agree": 2, "disagree": 0}, "on_each_pair's_order": {"agree": 1, "disagree": 0}, "mean_difference": -2.85, "mean_absolute_difference_as_percent_of_the_mean_size": 12.0, "mean_absolute_difference_in_changes_between_members_as_percent_of_their_mean_size": 18.0}}}]}